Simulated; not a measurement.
{"property": "how strain changes a point defect's energies", "host": "SiGe ordered as zinc blende", "formula": "SiGe", "defect": "an interstitial Fe", "symbol": "Fe_i", "method": "Plane-wave PAW DFT, in a supercell of 256 sites with one k-point away from Γ, Gaussian smearing of 0.01 eV and no symmetry, at 0 K and without vibrations, dispersion or spin–orbit coupling. Each charge starts from its own lowest site, structure and spin, which a search of many sites, rebonded shapes and random moves had found in r²SCAN and HSE06, without strain. HSE06 relaxed the atoms to 0.005 eV/Å without strain, and to 0.01 at each strain of the series. DD-r²SCAN and r²SCAN each moved the atoms again, without strain. Each method has its own lattice and elastic constants, and its cutoff's middle is 390 eV in HSE06, 570 eV in DD-r²SCAN and 570 eV in r²SCAN. DD-r²SCAN is a dielectric-dependent global hybrid on r²SCAN, whose 7.7% of exact exchange is the inverse of r²SCAN's optical permittivity. G₀W₀ gives only the slope of the host's gap, on r²SCAN's orbitals and lattice and among 6×6×6 k-points. Each relaxed cell was searched for lower electronic states, with an open shell's net spin held. A strained one starts from the unstrained structure and magnetic order, so another form may come lower under strain. Dipoles come from the stress less the perfect supercell's, averaged over the defect's own symmetry. Charged formation energies have Kumagai and Oba's correction, with r²SCAN's static permittivity and its slope in the strain. Their dipoles take the band edge's own slope, in place of the program's estimated offset.", "known_error": "Against measurements, and as a share of their mean size, HSE06 missed the volumes of 12 dopants in Si, Ge, GaAs and diamond by 20% on average, the pressure shifts of 16 levels in Si, Ge, GaAs and InP by 19%, and the traceless dipoles of 6 defects in Si and diamond by 26%, with every clear sign right. Most of those levels' shifts are largely the band's own. No other host was checked, and so no oxide or nitride.", "definitions": "Strain and stress are positive in tension. The conventional cell's a lies along x and its b in the plane of x and y, and tensors are listed as xx, yy, zz, yz, xz and xy. The elastic dipole is minus the formation energy's slope in the strain, with the atoms' chemical potentials fixed. The relaxation volume is that energy's slope in the pressure, where 1 Å³ is 6.24 meV/GPa. It's the crystal's change of volume at a fixed number of sites. An atom's listed neighbours are only its nearest, and may leave out bonds that are over about a tenth longer. A charged defect's values depend on where its electrons go, and have the Fermi level tied to the valence band's top unless they name the conduction band. Where a strain splits either edge, dipoles and slopes take its mean, while the series takes the highest valence state and the lowest conduction one. Under biaxial strain the crystal is a film on the named plane with a free face, and under uniaxial stress a bar along the named direction with free sides, both by linear elasticity. Slopes are for the printed orientation under each equivalent plane or direction. The series takes at each sign the one that lowers the energy most, as if the defect could turn. Each charge is oriented and turned by itself, so the difference of two charges' printed slopes needn't be a level's.", "notes": [], "host_crystal": {"space_group": "F-43m", "a_b_c_Å": {"HSE06": [5.551, 5.551, 5.551], "DD-r²SCAN": [5.538, 5.538, 5.538], "r²SCAN": [5.547, 5.547, 5.547]}, "volume_per_atom_Å3": {"HSE06": 21.38, "DD-r²SCAN": 21.24, "r²SCAN": 21.33}, "bulk_modulus_GPa": {"HSE06": 85, "DD-r²SCAN": 87, "r²SCAN": 84}, "elastic_constants_in_HSE06_GPa": {"C11": 150, "C12": 53, "C44": 76}, "band_gap_eV": {"HSE06": 1.1, "DD-r²SCAN": 1.08, "r²SCAN": 0.77}, "gap_under_pressure_meV_per_GPa": {"HSE06": -17.6, "DD-r²SCAN": -16.5, "r²SCAN": -17.6, "G₀W₀": -11.4}, "dipole_to_add_per_unit_charge_for_the_conduction_band_in_HSE06_eV": [-1.5, -1.5, -1.5, 0.0, 0.0, 0.0]}, "states": [{"charge": 1, "net_spin_μB": 3, "structure_in_HSE06": {"point_group_within_0.04_Å": "3m", "in_words": "One Fe lies between the sites, with 4 Si at 2.46 to 2.51 Å and 6 Ge at 2.77 to 2.85 Å. The largest moments, in μB, are 2.71 on Fe.", "nearest_atoms_Å": ["Fe 0.00 0.00 0.00", "Si -1.37 1.44 -1.44", "Si 1.44 -1.37 -1.44", "Si 1.44 1.44 1.37", "Si -1.45 -1.45 1.45", "Ge 0.00 -2.77 0.00", "Ge -2.77 0.00 0.00", "Ge 0.00 0.00 2.77", "Ge 2.85 0.02 -0.02", "Ge 0.02 2.85 -0.02", "Ge 0.02 0.02 -2.85"]}, "Bader_charges_and_volumes_in_HSE06": "Fe +0.43 e and 13.0 Å³; the perfect host's Ge -0.29 e and 23.2 Å³; the perfect host's Si +0.29 e and 19.6 Å³", "elastic_dipole_eV": {"HSE06": [3.9, 3.9, 3.9, -0.4, -0.4, 0.4], "DD-r²SCAN": [3.6, 3.6, 3.6, -0.3, -0.3, 0.3], "r²SCAN": [3.2, 3.2, 3.2, -0.2, -0.2, 0.2]}, "relaxation_volume_Å3": {"HSE06": 7.3, "DD-r²SCAN": 6.6, "r²SCAN": 6.1}, "relaxation_volume_with_the_Fermi_level_at_the_conduction_band_Å3": {"HSE06": 4.5, "DD-r²SCAN": 4.0, "r²SCAN": 3.3}, "slopes_of_the_formation_energy": {"meV_per_%_of_biaxial_strain": {"(0 0 1), (0 1 0), (1 0 0)": {"HSE06": -50, "DD-r²SCAN": -46, "r²SCAN": -42}}, "meV_per_%_of_strain_under_uniaxial_stress": {"[1 1 0], [1 0 -1], [0 1 -1]": {"HSE06": -28, "DD-r²SCAN": -26, "r²SCAN": -22}, "[1 -1 0], [0 1 1], [1 0 1]": {"HSE06": -20, "DD-r²SCAN": -19, "r²SCAN": -18}}}}, {"charge": 0, "net_spin_μB": 2, "structure_in_HSE06": {"point_group_within_0.04_Å": "-43m", "in_words": "One Fe lies between the sites, with 4 Si at 2.41 Å and 6 Ge at 2.81 Å. The largest moments, in μB, are 2.18 on Fe.", "nearest_atoms_Å": ["Fe 0.00 0.00 0.00", "Si -1.39 -1.39 1.39", "Si 1.39 1.39 1.39", "Si 1.39 -1.39 -1.39", "Si -1.39 1.39 -1.39", "Ge 0.00 0.00 2.81", "Ge 0.00 0.00 -2.81", "Ge 0.00 -2.81 0.00", "Ge 2.81 0.00 0.00", "Ge -2.81 0.00 0.00", "Ge 0.00 2.81 0.00"]}, "Bader_charges_and_volumes_in_HSE06": "Fe +0.17 e and 13.4 Å³", "elastic_dipole_eV": {"HSE06": [1.3, 1.3, 1.3, 0.0, 0.0, 0.0], "DD-r²SCAN": [1.3, 1.3, 1.3, 0.0, 0.0, 0.0], "r²SCAN": [1.2, 1.2, 1.2, 0.0, 0.0, 0.0]}, "relaxation_volume_Å3": {"HSE06": 2.4, "DD-r²SCAN": 2.4, "r²SCAN": 2.3}, "slopes_of_the_formation_energy": {"meV_per_%_of_biaxial_strain": {"(0 0 1), (0 1 0), (1 0 0)": {"HSE06": -17, "DD-r²SCAN": -17, "r²SCAN": -15}}, "meV_per_%_of_strain_under_uniaxial_stress": {"[1 1 0], [1 -1 0], [1 0 -1], [0 1 1], [0 1 -1], [1 0 1]": {"HSE06": -8, "DD-r²SCAN": -8, "r²SCAN": -7}}}}], "levels": [{"transition": "(+1/0)", "above_the_valence_band_eV": {"HSE06": 0.72, "DD-r²SCAN": 0.43, "r²SCAN": 0.13}, "growth_of_its_distance_from_the_valence_band_meV_per_GPa": {"HSE06": -30, "DD-r²SCAN": -27, "r²SCAN": -24}, "growth_of_its_distance_from_the_conduction_band_meV_per_GPa": {"HSE06": 13, "DD-r²SCAN": 10, "r²SCAN": 6}}], "agreement_of_the_methods": "Each of the defect's volumes and slopes has 3 methods. Of the 10 that aren't close to zero, they agree on every sign, and their range is a median 16% of the largest size. They agree on the order of the charges' volumes.", "series_in_HSE06": {"hydrostatic_pressure": {"volume_change_%": [-1.5, 0.0, 1.5], "pressure_GPa": [1.32, 0.0, -1.23], "band_gap_eV": [1.074, 1.096, 1.118], "charge_+1": {"change_in_formation_energy_meV": [59, 0, -56], "the_same_at_the_conduction_band_meV": [37, 0, -34], "mean_distance_from_Fe_to_its_4_nearest_Si_Å": [2.46, 2.469, 2.479]}, "charge_0": {"change_in_formation_energy_meV": [20, 0, -18], "mean_distance_from_Fe_to_its_4_nearest_Si_Å": [2.406, 2.414, 2.422]}, "(+1/0)_above_the_valence_band_eV": [0.683, 0.721, 0.759]}, "biaxial_strain_on_(0 0 1)_unless_another_is_named": {"strain_%": [-2.0, -1.0, 0.0, 1.0, 2.0], "stress_GPa": [-3.53, -1.71, 0.0, 1.6, 3.09], "volume_change_per_unit_strain": 1.29, "band_gap_eV": [0.855, 0.977, 1.096, 0.923, 0.755], "rise_of_the_valence_top_beyond_its_mean_slope_meV": [99, 47, 0, 88, 174], "what_spin–orbit_coupling_would_add_to_that_rise_meV": [1, 0, 0, -29, -40], "charge_+1": {"change_in_formation_energy_meV": [199, 97, 0, 39, 74], "the_same_at_the_conduction_band_meV": [-42, -22, 0, -135, -267], "mean_distance_from_Fe_to_its_4_nearest_Si_Å": [2.453, 2.461, 2.469, 2.477, 2.486]}, "charge_0": {"change_in_formation_energy_meV": [34, 17, 0, -17, -34], "mean_distance_from_Fe_to_its_4_nearest_Si_Å": [2.4, 2.407, 2.414, 2.421, 2.429]}, "(+1/0)_above_the_valence_band_eV": [0.556, 0.641, 0.721, 0.666, 0.613]}, "uniaxial_stress_along_[1 1 0]_unless_another_is_named": {"strain_%": [-1.0, 0.0, 1.0], "stress_GPa": [-1.62, 0.0, 1.55], "volume_change_per_unit_strain": 0.62, "band_gap_eV": [0.991, 1.096, 1.006], "rise_of_the_valence_top_beyond_its_mean_slope_meV": [71, 0, 42], "what_spin–orbit_coupling_would_add_to_that_rise_meV": [-24, 0, -8], "charge_+1": {"direction": ["[1 -1 0]", null, "[1 1 0]"], "change_in_formation_energy_meV": [91, 0, 14], "the_same_at_the_conduction_band_meV": [-14, 0, -77], "mean_distance_from_Fe_to_its_4_nearest_Si_Å": [2.466, 2.469, 2.474]}, "charge_0": {"change_in_formation_energy_meV": [7, 0, -9], "mean_distance_from_Fe_to_its_4_nearest_Si_Å": [2.411, 2.414, 2.418]}, "(+1/0)_above_the_valence_band_eV": [0.637, 0.721, 0.699]}}, "run_times": ["HSE06 relaxation and search for lower states of the perfect supercell, in the DFT code (256 atoms): 55 s on one H200.", "HSE06 relaxation and search for lower states, in the DFT code, 2 runs (257 atoms): 68 to 144 s each on one H200.", "HSE06 relaxations and searches for lower states under strain of the perfect supercell, in the DFT code, 4 runs (256 atoms): 92 to 180 s each on one H200.", "HSE06 relaxations and searches for lower states under strain, in the DFT code, 2 runs (257 atoms): 455 to 1,125 s each on one H200.", "DD-r²SCAN relaxation and search for lower states of the perfect supercell, in the DFT code (256 atoms): 102 s on one H200.", "DD-r²SCAN relaxation and search for lower states, in the DFT code, 2 runs (257 atoms): 119 to 169 s each on one H200.", "r²SCAN relaxation and search for lower states of the perfect supercell, in the DFT code (256 atoms): 176 s on 32 vCPUs (AMD EPYC).", "r²SCAN relaxation and search for lower states, in the DFT code, 2 runs (257 atoms): 693 to 905 s each on 32 vCPUs (Intel Xeon)."]}